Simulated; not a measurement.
{"property": "segregation of a dopant, solute or vacancy to a planar fault", "host": "WSi2", "host_structure": "C11b", "fault": "stacking fault on (1 1 0), with a shift of 1/4[1 -1 1]", "guest": "Se on a site of Si", "series": ["Guests on sites of Si at the stacking fault on (1 1 0), with a shift of 1/4[1 -1 1] in C11b WSi2"], "definition": "A segregation energy is that of the cell with the guest at a site, less that with it at the reference, 12.5 Å from the fault's middle. A negative one means that the fault binds the guest.", "method": "r²SCAN, with plane waves and PAW, in a fixed periodic cell of 132 sites, in which the faults lie 25 Å apart and the guest 9.0 Å from its images. The learned potential PET-MAD, which knows no charge, relaxed 15 starts, with the guest or its neighbours pushed off each site. r²SCAN relaxed every atom, from each ideal site, keeping each start's symmetry. The plane waves faded out smoothly about a cutoff of 450 eV, with Gaussian smearing of 0.2 eV, and energies are taken to zero width. It was relaxed on 3×3×1 k-points, and its energy is on 8×8×2. The DFT code's search for lower electronic states ran on each final structure, on the coarser mesh, and included magnetic ones. PBEsol and RPBE repeated the main sites as single points on r²SCAN's structures, at 330 and 330 eV. The structures were scaled by 0.999 for PBEsol and 1.011 for RPBE, which brings the pure host to that functional's own volume. There is no spin–orbit coupling, and no vibration or temperature. Neighbours are listed out to 3.15 Å, or to 1.22 times the nearest one's distance if that is more.", "known_errors": "These segregation energies haven't been checked against measurements. Wider or longer cells, or denser k-meshes, moved the energies of ten substitutional solutes in nonmagnetic elemental metals by 0.005 eV (5%) on average, and at most by 0.02. Larger cells weren't tried in compounds. A search with three times the starts and no symmetry changed one of 13 cases drawn at random, none of them an interstitial, by over 0.01 eV. That was Ni in TiN, by 0.06, which can leave its site in several directions. A metal's expansion is an estimate, corrected by the finer mesh's stress and a guessed stiffness, and can differ by 0.05 Å from its relaxed structure's.", "segregation_energy_on_the_site_nearest_the_fault's_middle_eV": {"r2SCAN": 0.455, "PBEsol": 0.428, "RPBE": 0.408}, "agreement": "The methods agree on the sign. They span 0.047, or 11% of their mean size.", "lowest_site_near_the_fault": {"height_ang": -5.65, "segregation_energy_eV": {"r2SCAN": 0.056, "PBEsol": 0.052, "RPBE": 0.045}}, "sites": [{"height_ang": 1.11, "segregation_energy_eV": {"r2SCAN": 0.455, "PBEsol": 0.428, "RPBE": 0.408}, "r2SCAN": {"without_the_guest": {"neighbours_ang": "2 Si at 2.577, 2 W at 2.591, 2 W at 2.609, 1 Si at 2.612, 1 Si at 2.622, 1 Si at 2.634, 1 W at 2.636", "bader_charge_e": -0.04}, "neighbours_ang": "2 W at 2.599, 1 W at 2.610, 1 W at 2.620, 1 W at 2.657, 2 Si at 2.678, 1 Si at 2.694, 2 Si at 2.714", "move_off_the_site_ang": 0.02, "bader_charge_e": -0.68, "segregation_on_the_coarser_mesh_eV": 0.465}}, {"height_ang": -3.38, "segregation_energy_eV": {"r2SCAN": 0.064, "PBEsol": 0.063, "RPBE": 0.053}, "r2SCAN": {"without_the_guest": {"neighbours_ang": "1 Si at 2.577, 2 W at 2.603, 3 W at 2.612, 1 Si at 2.612, 1 Si at 2.625, 2 Si at 2.632", "bader_charge_e": -0.04}, "neighbours_ang": "1 W at 2.598, 1 W at 2.607, 2 W at 2.623, 1 W at 2.632, 1 Si at 2.673, 2 Si at 2.700, 2 Si at 2.715", "move_off_the_site_ang": 0.01, "bader_charge_e": -0.66, "segregation_on_the_coarser_mesh_eV": 0.071}}, {"height_ang": -5.65, "segregation_energy_eV": {"r2SCAN": 0.056, "PBEsol": 0.052, "RPBE": 0.045}, "r2SCAN": {"without_the_guest": {"neighbours_ang": "1 Si at 2.570, 3 W at 2.608, 2 W at 2.617, 4 Si at 2.631", "bader_charge_e": -0.03}, "neighbours_ang": "2 W at 2.612, 2 W at 2.620, 1 W at 2.638, 1 Si at 2.667, 3 Si at 2.708, 1 Si at 2.714", "move_off_the_site_ang": 0.01, "bader_charge_e": -0.66, "segregation_on_the_coarser_mesh_eV": 0.062}}, {"height_ang": -10.19, "segregation_energy_eV": {"r2SCAN": 0.006}, "r2SCAN": {"without_the_guest": {"neighbours_ang": "1 Si at 2.577, 5 W at 2.612, 4 Si at 2.629", "bader_charge_e": -0.04}, "neighbours_ang": "1 W at 2.609, 3 W at 2.621, 1 W at 2.626, 1 Si at 2.673, 2 Si at 2.703, 2 Si at 2.712", "move_off_the_site_ang": 0.01, "bader_charge_e": -0.67, "segregation_on_the_coarser_mesh_eV": 0.006}}, {"height_ang": 12.46, "role": "the reference", "stands_at_eV": 0.0, "r2SCAN": {"without_the_guest": {"neighbours_ang": "1 Si at 2.577, 5 W at 2.612, 4 Si at 2.628", "bader_charge_e": -0.04}, "neighbours_ang": "1 W at 2.609, 4 W at 2.622, 1 Si at 2.673, 2 Si at 2.704, 2 Si at 2.712", "move_off_the_site_ang": 0.01, "bader_charge_e": -0.67}}], "relaxation_volume_at_the_reference_from_the_cell's_pressure_r2SCAN_ang3": 4.8, "clean_fault_r2SCAN": {"energy_mJ_per_m2": 518, "expansion_along_the_normal_ang": -0.06, "volume_for_each_site_ang3": 13.38}, "perfect_crystal_r2SCAN": {"space_group": "I4/mmm (139)", "unstrained_cell_to_which_the_indices_refer": {"a_ang": 3.211, "b_ang": 3.211, "c_ang": 7.804, "alpha": 90.0, "beta": 90.0, "gamma": 90.0}, "bulk_modulus_at_fixed_shape_and_sites_GPa": 237}, "structures_r2SCAN": {"about": "The atoms are those nearest the guest, in Å from it, with z along the fault's normal.", "cell_ang": [[9.029, 0.0, 0.0], [4.46, 7.85, 0.0], [-2.257, 0.0, 24.918]], "at_a_height_of_1.11_ang": ["Se 0.000 0.000 0.000", "W 2.243 1.313 0.003", "W -2.254 1.297 0.005", "W -0.005 1.309 -2.258", "W 0.008 -2.620 0.012", "W -1.145 -0.664 2.305", "Si 2.314 -1.345 0.001", "Si -2.323 -1.334 0.017", "Si -0.042 2.693 -0.009", "Si -0.005 -1.352 -2.352", "Si 1.144 0.670 2.369", "Si -2.250 -0.017 -2.257", "Si 2.269 -0.015 -2.255", "Si 1.127 -1.976 2.279", "Si -1.164 1.965 2.286", "Si 2.224 2.624 -2.245", "W -2.234 -2.622 -2.243", "W 3.377 -0.652 2.259", "W 1.100 3.264 2.260", "W 2.261 -2.616 -2.246", "Si -3.389 0.650 2.281", "Si -1.106 -3.273 2.279", "Si -2.299 2.626 -2.246", "Si 3.359 1.960 2.275", "Si -4.507 0.002 0.003", "Si 2.250 3.910 0.001", "Si -0.009 3.916 -2.257", "Si -2.286 3.911 -0.003", "Si -3.393 -1.970 2.287", "Si -0.019 -0.013 4.568"], "at_the_reference": ["Se 0.000 0.000 0.000", "W 2.255 1.312 0.000", "W 0.018 -2.621 0.000", "W -2.270 1.310 0.000", "W -1.127 -0.656 -2.275", "W -1.127 -0.656 2.276", "Si -2.310 -1.344 0.001", "Si -0.021 2.703 0.001", "Si 2.340 -1.354 0.001", "Si 1.160 0.675 -2.356", "Si 1.160 0.675 2.357", "Si -1.157 1.968 2.287", "Si -1.158 1.968 -2.286", "Si 1.139 -1.979 2.287", "Si 1.139 -1.978 -2.286", "W 1.106 3.266 2.271", "W 1.106 3.266 -2.270", "W 3.386 -0.652 -2.270", "W 3.386 -0.652 2.270", "Si -1.101 -3.268 2.280", "Si -1.101 -3.268 -2.279", "Si -3.386 0.657 2.280", "Si -3.385 0.657 -2.279", "Si 2.235 3.902 0.000", "Si 4.497 0.016 0.000", "Si 3.366 1.959 2.270", "Si 3.366 1.959 -2.270", "Si -3.384 -1.969 -2.285", "Si -3.384 -1.970 2.286", "Si -0.014 -0.008 -4.558"]}, "run_times": ["r²SCAN relaxation of the perfect crystal, in the DFT code (3 atoms): 45 s on 8 vCPUs (AMD EPYC).", "a search of a boundary's structures on the learned potential PET-MAD (33 atoms): 40 s on 16 vCPUs (Intel Xeon).", "r²SCAN relaxation of a fault, with single points of it and of the perfect crystal, in the DFT code (33 atoms): 418 s on 16 vCPUs (AMD EPYC).", "a search of a guest's sites and forms on the learned potential PET-MAD (132 atoms): 45 s on 16 vCPUs (AMD EPYC).", "r²SCAN runs of the wide cell without a guest, in the DFT code, 2 runs (132 atoms): 155 to 252 s each on 16 vCPUs (AMD EPYC).", "r²SCAN relaxation and single point of a guest at one site, in the DFT code, 5 runs (132 atoms): 1,227 to 2,093 s each on 16 vCPUs (Intel Xeon, Intel Xeon 6975P-C).", "PBEsol search for the perfect crystal's volume, in the DFT code (3 atoms): 11 s on 8 vCPUs (AMD EPYC).", "PBEsol single points on r²SCAN's structures, in the DFT code, 4 runs (132 atoms): 538 to 826 s each on 16 vCPUs (Intel Xeon, Intel Xeon 6975P-C).", "RPBE search for the perfect crystal's volume, in the DFT code (3 atoms): 21 s on 8 vCPUs (AMD EPYC).", "RPBE single points on r²SCAN's structures, in the DFT code, 4 runs (132 atoms): 360 to 945 s each on 16 vCPUs (AMD EPYC, AMD EPYC 9755, Intel Xeon)."]}